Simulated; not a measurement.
{"formula": "Ba3CeMgS6", "space_group": "R-3c", "property": "orbital make-up of the electronic states", "method": {"name": "r²SCAN+rVV10, with Löwdin's projections of the states", "program": "our DFT code", "known_error": "In our tests on 61 crystals, our DFT code and VASP agreed within 0.05 eV on a centre and 1 point on a share nine times in ten, but another choice of orbitals often changes a share by 10 to 60% of itself, and typically moves a centre by 0.1 eV, or by 0.3 for an early metal's d and 0.7 for a metal's p."}, "notes": ["Our DFT code projects the states on free atoms' orbitals, made orthogonal by Löwdin's method, and our own script averages over energy, so counts and shares are approximate.", "A shell's centre is the mean energy of the middle 80% of its filled states, over all its element's atoms, and its marks are the means around their 10% and 90% points. Its count includes its share of the bonds, so a formally empty shell has one too.", "Energies are from the valence-band top, and states are counted down to −12 eV, or −17 for Ba 5p, Ce 5d and S 3p. A shell may have gaps between its marks, so its centre is a mean and needn't be a level. Weight in a distant band can pull a mark far out, and the centre too.", "The shares of the highest filled and the lowest empty state are means over any states that are degenerate with them. Those within 0.3 eV can differ, since a flatter band nearby can outweigh that state.", "The rest of the states lies in shells that aren't named, such as most elements' outer s, or in no orbital, as between the atoms. Most metals' empty p shells aren't projected on, so their neighbours' counts and shares take in part of that weight.", "The empty d shell of Ba is projected on for the shares, and not for the counts.", "The d shells of Ba and Ce are wide enough to take in part of the neighbours' states, so their weight in the filled states can be too high.", "These states are calculated without spin–orbit coupling, which would split Ba 5p and Ce 4f.", "The remaining notes are on the crystal's structure and ground state.", "r²SCAN leaves the 4f electron of trivalent Ce at the Fermi level, which can make an insulator a metal. A partly filled 4f shell has several states in r²SCAN, and a calculation can end in one that is up to 0.1 eV per atom above the lowest.", "The gap in r²SCAN+rVV10 is typically 20 to 30% too narrow, by our tests."], "caution": "The crystal's structure or ground state is in some doubt; see the notes after the results.", "structure": {"cell": {"a": 12.06, "c": 13.725}, "sites": [["Ba", "18e", 0.3797, 0, 0.25], ["Ce", "6a", 0, 0, 0.25], ["Mg", "6b", 0, 0, 0], ["S", "36f", 0.0257, 0.1812, 0.3829]], "relaxed_in": "r²SCAN+rVV10", "starting_structure": "a guess, made by putting other elements into another crystal's structure, and relaxing or resizing it with learned potentials"}, "values": {"filled_shells": {"Ba 5p": {"electrons_per_atom": 6.0, "centre_eV": -11.68, "lower_mark_eV": -12.4, "upper_mark_eV": -10.5}, "Ce 5d": {"electrons_per_atom": 2.2, "centre_eV": null, "lower_mark_eV": null, "upper_mark_eV": -0.9}, "Ce 4f": {"electrons_per_atom": 1.0, "centre_eV": -0.71, "lower_mark_eV": -1.8, "upper_mark_eV": -0.2}, "S 3p": {"electrons_per_atom": 5.1, "centre_eV": -1.33, "lower_mark_eV": -2.6, "upper_mark_eV": -0.3}}, "shares_within_0.3_eV_of_the_valence_band_top_percent": {"S 3p": 86, "Ce 4f": 6, "Ba 5d": 4, "Ce 5d": 1, "the rest": 3}, "shares_within_0.3_eV_of_the_conduction_band_bottom_percent": {"Ce 4f": 95, "S 3p": 3, "Ba 5d": 1, "the rest": 1}, "shares_of_the_highest_filled_state_percent": {"S 3p": 93, "Ba 5d": 3, "Ce 4f": 1, "the rest": 2}, "shares_of_the_lowest_empty_state_percent": {"Ce 4f": 98, "S 3p": 1, "Ba 5d": 1}}, "ground_state": {"method": "r²SCAN+rVV10", "program": "our DFT code", "energy_above_hull_meV_per_atom": 0, "magnetic_order": "none"}, "notes_on_the_results": {"notes": ["Part of Ce 5d lies far down, among the s bands, which pull its lower mark down to −11.1 eV, and can pull its centre too, which comes out at −3.24 eV, so neither is given as a value.", "The highest energy at which Ba 5p holds most of the states is −11.24 eV, with no empty range between that and the next filled states.", "The remaining notes are on the crystal's structure and ground state.", "Its Ce comes out tetravalent, with no moment, which is doubtful in a compound without N, O, F or Cl: in our tests Ce was trivalent in all 30 such compounds that had a gap and a measured structure, though most of their formulas ask for that. So the real crystal, if it exists, may have moments on Ce, and then a narrower gap or none, whatever the method's usual error."]}, "run_times": {"this_property": ["Our DFT code, r²SCAN+rVV10 single point with density of states, 2 runs (22 atoms, 3×3×3 k-mesh, 7×7×7 k-mesh for the density of states): 39 to 49 s each on 16 vCPUs (Intel Xeon).", "Of these, the runs added for the analysis of the shells (methods run: r²SCAN+rVV10) used 13 vCPU-minutes.", "Of these, the runs added for the analysis of the band edges (methods run: r²SCAN+rVV10) used 10 vCPU-minutes.", "A calculation may also rest on runs that weren't added for it."]}}